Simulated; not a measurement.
{"property": "nucleation of a metal on a surface: a small cluster, flat against heaped", "metal": "Fe", "atoms": 6, "substrate": "monolayer MoSe₂", "series": ["Fe clusters on monolayer MoSe₂, by the number of atoms", "Clusters of 6 atoms on monolayer MoSe₂, by the metal", "Clusters of 6 Fe atoms, by the substrate"], "slab": "It's one free-standing layer. Its cell has 48 atoms.", "method": "Plane-wave PAW DFT, with a dipole correction, a 2×2 k-mesh and 0.03 eV of Gaussian smearing, from which the energies are extrapolated to none. r²SCAN+rVV10 (cutoff 510 eV) chose the structures. PBEsol (420 eV) and rev-vdW-DF2 (420 eV) relaxed those again wherever they give a value, with no wider search. Each of these has its own lattice constant. HSE06+D3(BJ) (420 eV) gives single points on r²SCAN+rVV10's structures. In the DFT code each final energy had a search for lower electronic states with collinear spins, which doesn't try every magnetic order. There is no spin–orbit, zero-point or thermal term, and no vibrations were calculated. The free atom is in each method's lowest state, which needn't be the real atom's.", "search": "The learned potentials PET-MAD-S v1.6.0 and PET-OMat-S v1.0.0 (with D3) and a third one relaxed 490 random, grown and altered starts, and any that split or came within 4.3 Å of its periodic image was dropped. r²SCAN+rVV10 at 450 eV on a 1×1 k-mesh shifted off Γ began to relax 23 of their low structures, and went on with 9, of which 4 had the full settings. A potential also chose some of the relaxations' steps, but every structure here ends on DFT's own forces (at most 0.06 eV/Å, or 0.08 in the other relaxed methods).", "definitions": "A cluster is heaped if an atom sits on top of others, or stands over 1.2 Å above one and clearly further from the slab, so an upright one counts. Any other is called flat, and can be tilted, puckered or even three-dimensional. Either may be a saddle. One under which a bond of the slab has parted counts apart, as reacted. Reactions, alloying and defects weren't searched for. But for their difference, the energies are of the lower of flat and heaped, and a positive binding is a gain.", "known_errors": "This method missed our own marks against measurements. In r²SCAN+rVV10, dimers' binding on metals had a median error of 47% (0.09 eV; always guessing the measured median gives 34%), too strong in 6 of 14, with the right sign in 10 of 11 changes over 0.1 eV. Lone atoms' binding, nearly all on metals, had a median error of 26% (0.53 eV; always guessing the measured median gives 15%), too strong in 21 of 26, with the right sign in 48 of 62 changes over 0.1 eV. Whether the flat cluster of six is the lower gave the observed wetting in 50 of 59 pairs, and wrongly said 'wets' in 9 and 'does not wet' in 0, while guessing that metals alone are wetted gets 50. No nitride, silica or passivated face was among these. A search of twice the effort from another seed, on 25 random pairs of this sort, ended over 0.1 eV lower for 8 of 129 structures and as much higher for 1 (by at most 1.2 eV, or 11% of that one's binding against free atoms). It found 6 forms that the first hadn't, and missed 3. With a denser mesh (and a metal one layer thicker) or a wider sheet, the binding per atom of 12 clusters of four against free atoms moved by at most 0.09 eV (2%). Heaped less flat moved by at most 0.11 eV (10% of its mean size), but for one case whose new search missed the lowest heap, by 2.0 eV.", "doubts": ["Some of these results are doubtful; see the notes after them."], "note": "Its flat form's atoms differ in height by 1.1 Å, so that form isn't a level layer.", "energies_eV": {"heaped less flat, for the whole cluster (positive if flat is lower)": {"r²SCAN+rVV10": -1.58, "PBEsol": -1.79, "rev-vdW-DF2": -1.84, "HSE06+D3(BJ)": -0.48}, "binding per atom, against lone adatoms": {"r²SCAN+rVV10": 1.17, "PBEsol": 1.2, "rev-vdW-DF2": 1.23, "HSE06+D3(BJ)": 1.07}, "binding of the last atom, against a lone adatom": {"r²SCAN+rVV10": 1.98, "PBEsol": 2.41, "rev-vdW-DF2": 2.23}, "energy per atom over the bulk metal": {"r²SCAN+rVV10": 2.05, "PBEsol": 2.06, "rev-vdW-DF2": 1.95}, "binding per atom, against free atoms": {"r²SCAN+rVV10": 2.83, "PBEsol": 3.6, "rev-vdW-DF2": 3.08, "HSE06+D3(BJ)": 1.95}, "binding against two clusters, of 4 and 2 atoms": {"r²SCAN+rVV10": 3.33, "PBEsol": 3.2, "rev-vdW-DF2": 3.07, "HSE06+D3(BJ)": 2.79}, "binding against two clusters, of 3 and 3 atoms": {"r²SCAN+rVV10": 3.73, "PBEsol": 3.65, "rev-vdW-DF2": 3.29}}, "agreement_on_the_sign": {"heaped less flat, for the whole cluster (positive if flat is lower)": "all 4 methods agree", "binding per atom, against lone adatoms": "all 4 methods agree"}, "reacted_over_the_lowest_intact_in_r²SCAN+rVV10_eV": -1.83, "structures_in_r²SCAN+rVV10": {"surface_cell_ang": [[13.22, 0.0], [6.61, 11.44]], "flat": {"shape": "three-dimensional", "raised_atoms": 0, "distances_between_neighbours_ang": [2.24, 2.25, 2.37, 2.39, 2.4, 2.41, 2.46, 2.5, 2.62], "each_atom's_nearest_in_the_slab_ang": ["Se 2.73", "Se 2.62", "Se 2.45", "Se 2.41, Se 2.49, Se 2.65", "Se 2.37, Se 2.38, Se 2.50", "Se 2.70, Se 2.84"], "heights_over_the_clean_slab's_highest_atom_but_H_ang": [2.48, 2.58, 2.35, 1.57, 1.42, 2.25], "largest_move_of_a_slab_atom_but_H_ang": 0.14, "bader_charge_e": 1.38, "atoms'_Hirshfeld_moments_muB": [3.4, 3.4, 3.4, 3.1, 3.0, 3.3], "moment_of_the_cell_muB": 20.0, "highest_filled_and_lowest_empty_level_on_the_mesh_from_the_vacuum_eV": [-4.12, -3.88], "binding_within_the_cluster_lifted_off_and_frozen_eV": 11.51, "binding_of_that_frozen_cluster_to_the_slab_eV": 3.91, "distance_to_its_periodic_image_ang": 7.1, "atoms_from_its_middle_ang": ["Fe 0.26 1.30 0.37", "Fe -0.17 -1.28 0.47", "Fe -1.82 0.46 0.24", "Fe -1.59 2.71 -0.53", "Fe 1.41 -2.67 -0.69", "Fe 1.91 -0.51 0.14"], "nearest_slab_atoms_ang": ["Se -0.33 -1.87 -2.08", "Se 3.19 -1.83 -2.03", "Se -0.12 3.83 -2.09", "Se -1.87 0.86 -2.17", "Se 1.46 -4.78 -2.02", "Se -3.48 3.80 -2.04", "Se 1.42 0.95 -2.08", "Mo 1.44 -2.83 -3.71", "Mo -1.82 2.88 -3.75"]}, "heaped": {"shape": "three-dimensional", "raised_atoms": 2, "distances_between_neighbours_ang": [2.3, 2.3, 2.35, 2.36, 2.36, 2.36, 2.37, 2.37, 2.42, 2.42, 2.48, 2.9, 3.08], "each_atom's_nearest_in_the_slab_ang": ["Se 2.35, Se 2.41, Se 2.46", "Se 2.55", "Se 4.15", "Se 2.34, Se 2.41, Se 2.46", "Se 2.86, Se 2.87", "Se 4.16"], "heights_over_the_clean_slab's_highest_atom_but_H_ang": [1.4, 2.57, 3.79, 1.4, 2.35, 3.8], "largest_move_of_a_slab_atom_but_H_ang": 0.18, "bader_charge_e": 1.09, "atoms'_Hirshfeld_moments_muB": [2.6, 3.2, 3.3, 2.6, 3.2, 3.3], "moment_of_the_cell_muB": 18.0, "highest_filled_and_lowest_empty_level_on_the_mesh_from_the_vacuum_eV": [-3.93, -3.58], "binding_within_the_cluster_lifted_off_and_frozen_eV": 14.26, "binding_of_that_frozen_cluster_to_the_slab_eV": 2.74, "distance_to_its_periodic_image_ang": 10.1, "atoms_from_its_middle_ang": ["Fe -0.71 -1.37 -1.15", "Fe 1.25 -0.72 0.02", "Fe 0.56 1.11 1.24", "Fe 0.83 1.29 -1.15", "Fe -1.26 0.73 -0.20", "Fe -0.68 -1.04 1.24"], "nearest_slab_atoms_ang": ["Se 1.04 -0.60 -2.51", "Se -0.84 2.40 -2.49", "Se -2.50 -0.47 -2.49", "Se 2.58 2.38 -2.50", "Se -0.78 -3.43 -2.50", "Mo 0.87 1.41 -4.17", "Mo -0.79 -1.46 -4.17"]}, "reacted": {"shape": "three-dimensional", "distances_between_neighbours_ang": [2.32, 2.37, 2.39, 2.39, 2.4, 2.4, 2.4, 2.44, 2.61, 2.61, 2.89], "each_atom's_nearest_in_the_slab_ang": ["Mo 2.51, Se 2.60, Mo 2.71, Mo 2.76, Se 2.86, Se 2.88", "Se 2.50", "Se 2.42, Se 2.47, Se 2.73", "Se 2.36, Se 2.42", "Se 2.42, Se 2.45, Se 2.53", "Se 2.43"], "heights_over_the_clean_slab's_highest_atom_but_H_ang": [0.08, 2.39, 1.53, 1.39, 1.38, 3.24], "slab_bonds_parted": {"Mo–Se": 3}, "largest_move_of_a_slab_atom_but_H_ang": 2.74, "bader_charge_e": 2.1, "atoms'_Hirshfeld_moments_muB": [3.1, 3.4, 3.1, 2.9, 2.9, 3.3], "moment_of_the_cell_muB": 20.0, "highest_filled_and_lowest_empty_level_on_the_mesh_from_the_vacuum_eV": [-4.03, -3.85], "distance_to_its_periodic_image_ang": 9.4, "atoms_from_its_middle_ang": ["Fe -2.04 -0.70 -1.59", "Fe 2.03 -0.77 0.72", "Fe 1.35 1.28 -0.14", "Fe -1.26 1.12 -0.28", "Fe -0.09 -1.22 -0.29", "Fe 0.01 0.29 1.57"], "nearest_slab_atoms_ang": ["Se -0.01 2.50 -1.73", "Se 1.72 -0.56 -1.75", "Se -2.12 -0.75 1.01", "Mo -3.37 -1.48 -3.57", "Se -0.06 -3.33 -1.67", "Mo -0.10 -1.42 -3.34", "Se 3.31 2.40 -1.67", "Se -3.28 2.32 -1.68", "Mo -1.63 1.38 -3.36", "Se -4.89 -0.51 -1.78", "Se -3.30 -3.28 -1.77", "Mo 1.64 1.46 -3.35"]}}, "states_in_HSE06+D3(BJ)": {"flat": {"moment_of_the_cell_muB": 20.0, "highest_filled_and_lowest_empty_level_on_the_mesh_from_the_vacuum_eV": [-4.05, -3.56]}, "heaped": {"moment_of_the_cell_muB": 18.0, "highest_filled_and_lowest_empty_level_on_the_mesh_from_the_vacuum_eV": [-3.85, -3.3]}, "clean slab": {"band_edges_from_the_vacuum_on_a_3x3_mesh_through_Gamma_eV": [-5.72, -3.81]}, "D3's_part_of_heaped_less_flat_which_can_jump_with_coordination_eV": 0.69}, "lone_adatom": {"binding_against_the_free_atom_eV": {"r²SCAN+rVV10": 1.66, "PBEsol": 2.4, "rev-vdW-DF2": 1.85, "HSE06+D3(BJ)": 0.88}, "in_r²SCAN+rVV10": {"each_atom's_nearest_in_the_slab_ang": ["Se 2.26, Se 2.26, Se 2.26, Mo 2.59"], "heights_over_the_clean_slab's_highest_atom_but_H_ang": [1.01], "largest_move_of_a_slab_atom_but_H_ang": 0.2, "bader_charge_e": 0.57, "atoms'_Hirshfeld_moments_muB": [2.5], "moment_of_the_cell_muB": 2.0, "highest_filled_and_lowest_empty_level_on_the_mesh_from_the_vacuum_eV": [-4.53, -3.67]}}, "free_atom's_unpaired_electrons": {"r²SCAN+rVV10": 4.0, "PBEsol": 4.0, "rev-vdW-DF2": 4.0, "HSE06+D3(BJ)": 4.0}, "bulk_metal_cohesive_energy_eV": {"r²SCAN+rVV10": 4.88, "PBEsol": 5.66, "rev-vdW-DF2": 5.03}, "clean_slab_in_r²SCAN+rVV10": {"band_edges_from_the_vacuum_on_a_3x3_mesh_through_Gamma_eV": [-5.58, -4.01]}, "other_runs": "Those of the lone adatom, the clean slab and the other references are in this pair's record of two atoms, and each smaller cluster's in its own.", "notes_on_the_results": {"doubts": ["With 2, 3, 4 and 6 Fe a reacted structure lies lower in r²SCAN+rVV10, so the intact ones that the energies use are only metastable.", "The program questioned the state or energy of the flat cluster in HSE06+D3(BJ) (dispersion_reference_change) and the heaped cluster in HSE06+D3(BJ) (dispersion_reference_change)."]}, "run_times": ["relaxations with a learned potential, and not DFT, 5 runs (54 atoms): 1 to 32 s each on one shared H100.", "search for a cluster's structures on the learned potential PET-MAD-S v1.6.0 (54 atoms): 272 s on 8 vCPUs (Intel Xeon).", "search for a cluster's structures on the learned potential PET-OMat-S v1.0.0 (54 atoms): 239 s on 8 vCPUs (Intel Xeon).", "r²SCAN+rVV10 points of a first look at a cluster, in the DFT code, 8 runs (54 atoms): 12 to 22 s each on one H100.", "r²SCAN+rVV10 points of a first look at a cluster (first steps chosen on PET-MAD-S v1.6.0, corrected to them), in the DFT code, 10 runs (54 atoms): 19 to 24 s each on one H100.", "r²SCAN+rVV10 points of a first look at a cluster (first steps chosen on PET-OMat-S v1.0.0, corrected to them), in the DFT code, 5 runs (54 atoms): 17 to 21 s each on one H100.", "r²SCAN+rVV10 points that relax a cluster (first steps chosen on PET-OMat-S v1.0.0, corrected to them), in the DFT code (54 atoms): 26 s on one H100.", "r²SCAN+rVV10 points that relax a cluster, in the DFT code, 4 runs (54 atoms): 15 to 18 s each on one H100.", "r²SCAN+rVV10 points that relax a cluster (first steps chosen on PET-MAD-S v1.6.0, corrected to them), in the DFT code, 4 runs (54 atoms): 29 to 90 s each on one H100.", "r²SCAN+rVV10 points that relax a cluster, with the search for lower states, in the DFT code, 3 runs (54 atoms): 59 to 71 s each on one H100.", "r²SCAN+rVV10 points that relax a cluster, with the search for lower states (first steps chosen on PET-MAD-S v1.6.0, corrected to them), in the DFT code (54 atoms): 70 s on one H100.", "PBEsol points that relax a cluster, with the search for lower states, in the DFT code, 2 runs (54 atoms): 37 to 54 s each on one H100.", "rev-vdW-DF2 points that relax a cluster, with the search for lower states, in the DFT code, 2 runs (54 atoms): 40 to 44 s each on one H100.", "HSE06+D3(BJ) single point of a cluster on its slab, with the search for lower states, in the DFT code, 2 runs (54 atoms): 198 to 302 s each on one H100.", "r²SCAN+rVV10 single points of a cluster lifted off its slab, with the search for lower states, in the DFT code, 2 runs (6 atoms): 21 to 32 s each on one H100."]}